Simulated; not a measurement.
{"material": "P6₃/mmc Ti(0001) on P-4m2 CdZnTe₂(100) [zincblende (110)]", "family": "metals on semiconductors and insulators", "design": {"substrate": "CdZnTe2", "film": "Ti", "fit": 1}, "method": "One abrupt interface between two stoichiometric slabs in vacuum, at 0 K, with the film strained to the substrate. Indices are on the axes of each space group's standard setting. Each crystal was relaxed beforehand in r²SCAN+rVV10 in VASP. The learned potential PET-MAD ranked its faces and endings, and with D3 chose the arrangement, and but for magnetic metals and some other magnets set the film's thinning and inner displacements and each slab's far face, which DFT holds as they are. r²SCAN+rVV10 in our DFT code (PAW, 480 eV, dipole correction) relaxed up to 6 Å on each side of the interface, and the same atoms of each slab alone, for up to three pairs of endings. The values are those of the pair with the highest work of separation less the cost of its two cuts, which is the potential's less what the bare slabs gain in DFT. Band edges are those of the unstrained bulk crystals in HSE06, plus any spin–orbit shift from r²SCAN in VASP, lined up by the atoms' potentials in each slab's middle, and followed to the interface along any field there.", "check_against_measurements": {"summary": "The barriers were compared with published measurements on 249 pairs, whatever face was measured and with a pair's two barriers related by its measured gap, and were 0.45 eV off for electrons and 0.53 for holes (root mean square), with the largest misses on wide gaps. Their differences between two substrates under one metal beat predicting none, though for electrons only narrowly without the gaps of over 5 eV, but those between two metals on one substrate didn't: they were 0.44 eV off against 0.38, though 70% of those measured at 0.2 eV or more had the right sign. The works were compared with those of 62 pairs, mostly from liquid drops on ceramics or glass and then raised by 28% (the median by which the solid metals' calculated surface energies exceed their liquids' measured surface tensions), and were 0.76 J/m² too high on average, most of all on nitrides, SiC and diamond, and their differences were worse than predicting none (1.04 against 0.54 J/m²). The dipole is unchecked. Where two metals' barriers were calculated to differ by 0.65 eV or more, the measured difference was typically a third of that, so a ranking of metals is the calculation's, and may not hold in real contacts. The 25 electron barriers that were calculated at 0.6 eV or less, with 1.5 eV or more for holes, were 0.5 eV too low on average. About a fifth of the library was added after this comparison: most of its magnets, ordered alloys and semimetals, every crystal of over 24 atoms, and those with Pr, Nd or a noble gas. Eleven electron barriers with those metals, seven of them Cr's, were then 0.77 eV off, or 0.43 without Cr on BN, which was 2.2 eV too low. Three more were stopped unfinished.", "properties": {"electron barrier": {"bar": "missed, with an error in a change of substrate of 0.63 eV, against a bar of 0.40 and 1.31 for predicting no change", "least_change_taken_as_resolved": "0.65 eV"}, "hole barrier": {"bar": "missed, with an error in a change of substrate of 0.80 eV, against a bar of 0.40 and 1.71 for predicting no change", "least_change_taken_as_resolved": "0.8 eV"}}, "failed": {"a barrier's change between two metals on one substrate": "an error of 0.44 eV, against a bar of 0.40 and 0.38 for predicting no change", "work of separation": "an error in a change of 1.04 J/m², against a bar of 0.45 and 0.54 for predicting no change"}}, "known_limit": "Against measurements of liquid metals on crystals with a gap, this method's works of separation did worse than predicting no change. They are those of ideal, clean faces, and can be many times the measured ones, above all on diamond, SiC and nitrides.", "warnings": ["Under this face, CdZnTe₂'s ordered cell has planes with unlike shares of Cd and Zn, where a random alloy's are alike. So its bare levels and the values belong to this ordering and ending, and needn't be the alloy's.", "CdZnTe₂ is a small ordered cell, which stands for a crystal whose mixed atoms are usually disordered. Its gap and band edges may differ from a random one's by a few tenths of an eV.", "Nothing tests how far the two crystals would react in time, or whether this interface could be grown. Other faces, endings or oxygen contents can give very different values."], "caution": "Some of these results are doubtful; see the notes after them.", "substrate": {"formula": "CdZnTe2", "space_group": "P-4m2", "lattice_lengths_A": [4.431, 4.431, 6.381], "face": "(100)", "cells_in_the_ending": 1, "outer_planes_before_relaxing": "ZnTe, CdTe at 2.2 Å", "on_the_relaxed_bare_face": "each element's outermost atom lies at a depth of 0.0 Å for Te, 0.8 Å for Zn and 2.3 Å for Cd", "hse06_gap_eV": 1.53, "r2scan_rvv10_gap_without_spin_orbit_coupling_eV": 1.36, "spin_orbit_coupling_included": true, "bare_ionisation_energy_eV": 5.42, "bare_electron_affinity_eV": 3.89}, "film": {"formula": "Ti", "space_group": "P6_3/mmc", "lattice_lengths_A": [2.93, 2.93, 4.638], "face": "(0001)", "cells_in_the_ending": 1, "outer_planes_before_relaxing": "Ti, Ti at 2.3 Å", "note": "The lattice lengths are the unstrained crystal's, and the bare levels the strained film's.", "bare_work_function_eV": 4.65}, "fit": "15 cells of Ti(0001) on 4 of CdZnTe₂(100), with [11-20] along [010], in 113.1 Å² and 155 atoms; the film is strained by +0.8% and +0.6% in the plane and −0.4% along its normal", "values": {"electron_barrier_eV": 0.83, "hole_barrier_eV": 0.7, "work_of_separation_J_per_m2": 2.23, "shortest_distance_across_A": 2.61, "interface_dipole_eV": -0.07}, "standard_errors": {"work_of_separation_J_per_m2": 0.1, "electron_barrier_eV": 0.32, "hole_barrier_eV": 0.32, "interface_dipole_eV": 0.37, "shortest_distance_across_A": 0.03}, "definitions": {"electron_barrier_eV": "The substrate's conduction edge less the Fermi level.", "hole_barrier_eV": "The Fermi level less the substrate's valence edge.", "work_of_separation_J_per_m2": "The energy to part the interface into two relaxed slabs, with the film still strained.", "shortest_distance_across_A": "The shortest distance between an atom of the substrate and one of the film.", "interface_dipole_eV": "How far joining raises the film's levels against the substrate's, from where a common vacuum level puts them.", "standard_errors": "Rough allowances for tied endings, a field in a slab, charge in r²SCAN's bands or a semimetal's gap on the k-mesh. They aren't statistical, and leave out the method's own error."}, "search": ["the learned potential PET-MAD, with D3's dispersion, relaxed 32 placings of 2 pairs of endings, and has a work of separation of 2.18 J/m² for this one", "CdZnTe₂ ends, before relaxing and in one cell of its face, in ZnTe, CdTe at 2.2 Å", "Ti ends, before relaxing and in one cell of its face, in Ti, Ti at 2.3 Å", "CdZnTe₂'s indices are on its ordered cell's axes, and its (100) is the (110) face of its parent zincblende"], "other_endings": ["in the same DFT with CdZnTe₂ ending in CdTe, ZnTe at 2.2 Å, which ranks 0.20 J/m² behind: electron barrier 0.19 eV, hole barrier 1.34 eV, dipole +0.67 eV and work of separation 2.03 J/m², with a bare ionisation energy of 5.32 eV for CdZnTe₂ and Ti–Te nearest across (its joined cell's furthest atom, of Te, moved 0.95 Å; less sure, for charge in r²SCAN's own bands and the start of a reaction or of mixing)", "another pair of endings ties with the first, in this ranking or in the potential's alone, so its values could have come first"], "bonding": "shortest distance across 2.61 Å (Ti–Zn, the film's atom first); contacts within 1.17 times their covalent radii and 0.7 Å of both atoms' shortest: Ti–Zn 10.6 per nm² at 2.61–3.17 Å, Ti–Te 13.3 per nm² at 2.67–3.32 Å, Ti–Cd 2.7 per nm² at 2.94–3.02 Å", "structure": {"cell_A": [[-8.861, 0.0, 0.0], [-4.431, -12.761, 0.0], [0.0, 0.0, 44.8]], "symbols": "Cd Te Zn Te Cd Te Zn Te Cd Te Zn Te Cd Te Zn Te Cd Te Zn Te Cd Te Zn Te Cd Te Zn Te Cd Te Zn Te Cd Te Zn Te Cd Te Zn Te Cd Te Zn Te Cd Te Zn Te Cd Te Zn Te Cd Te Zn Te Cd Te Zn Te Cd Te Zn Te Cd Te Zn Te Cd Te Zn Te Cd Te Zn Te Cd Te Zn Te Ti Ti Ti Ti Ti Ti Ti Ti Ti Ti Ti Ti Ti Ti Ti Ti Ti Ti Ti Ti Ti Ti Ti Ti Ti Ti Ti Ti Ti Ti Ti Ti Ti Ti Ti Ti Ti Ti Ti Ti Ti Ti Ti Ti Ti Ti Ti Ti Ti Ti Ti Ti Ti Ti Ti Ti Ti Ti Ti Ti Ti Ti Ti Ti Ti Ti Ti Ti Ti Ti Ti Ti Ti Ti Ti", "substrate_atoms": 80, "positions_from_the_learned_potential_A": [[-8.86, -6.84, 7.4], [-6.65, -1.92, 6.68], [-6.65, -3.15, 8.99], [-8.86, -4.63, 9.05], [-8.86, -6.38, 11.25], [-6.65, -1.73, 11.25], [-6.65, -3.19, 13.47], [-8.86, -4.65, 13.47], [-8.86, -6.38, 15.68], [-6.65, -1.73, 15.68], [-6.65, -3.19, 17.9], [-8.86, -4.65, 17.9], [-8.86, -6.38, 20.11], [-6.65, -1.73, 20.11], [-6.66, -3.17, 22.3], [-8.88, -4.57, 22.26], [-8.74, -6.42, 24.25], [-6.73, -1.71, 24.53], [-7.17, -2.14, 27.1], [-8.39, -5.42, 26.94], [-4.43, -6.84, 7.4], [-2.22, -1.92, 6.68], [-2.22, -3.15, 8.99], [-4.43, -4.63, 9.05], [-4.43, -6.38, 11.25], [-2.22, -1.73, 11.25], [-2.22, -3.19, 13.47], [-4.43, -4.65, 13.47], [-4.43, -6.38, 15.68], [-2.22, -1.73, 15.68], [-2.22, -3.19, 17.9], [-4.43, -4.65, 17.9], [-4.43, -6.38, 20.11], [-2.22, -1.73, 20.11], [-2.23, -3.14, 22.33], [-4.44, -4.61, 22.35], [-4.42, -6.45, 24.44], [-2.1, -1.8, 24.64], [-2.24, -3.14, 26.92], [-4.43, -4.93, 26.85], [-4.43, -0.46, 7.4], [-6.65, -8.3, 6.68], [-6.65, -9.53, 8.99], [-8.86, -11.01, 9.05], [-4.43, 0.0, 11.25], [-6.65, -8.11, 11.25], [-6.65, -9.57, 13.47], [-8.86, -11.03, 13.47], [-4.43, 0.0, 15.68], [-6.65, -8.11, 15.68], [-6.65, -9.57, 17.9], [-8.86, -11.03, 17.9], [-4.43, 0.0, 20.11], [-6.65, -8.11, 20.11], [-6.64, -9.67, 22.23], [-8.87, -11.07, 22.35], [-4.39, -0.18, 24.41], [-6.6, -8.19, 24.42], [-7.44, -8.35, 26.94], [-8.88, -11.66, 26.96], [-8.86, -0.46, 7.4], [-11.08, -8.3, 6.68], [-11.08, -9.53, 8.99], [-4.43, -11.01, 9.05], [0.0, 0.0, 11.25], [-11.08, -8.11, 11.25], [-11.08, -9.57, 13.47], [-4.43, -11.03, 13.47], [0.0, 0.0, 15.68], [-11.08, -8.11, 15.68], [-11.08, -9.57, 17.9], [-4.43, -11.03, 17.9], [0.0, 0.0, 20.11], [-11.08, -8.11, 20.11], [-11.09, -9.63, 22.26], [-4.43, -11.09, 22.4], [-4.44, -12.61, 24.78], [-11.0, -8.05, 24.39], [-10.8, -8.81, 26.89], [-4.29, -10.53, 26.92], [-10.6, -6.78, 38.12], [-3.21, -5.93, 35.96], [-10.59, -6.78, 33.61], [-3.17, -6.07, 31.17], [-10.49, -6.75, 28.81], [-3.21, -4.23, 38.12], [-4.69, -3.38, 35.96], [-3.21, -4.23, 33.61], [-4.88, -3.26, 31.14], [-3.21, -4.11, 29.22], [-4.69, -1.67, 38.12], [-6.17, -0.83, 35.96], [-4.68, -1.67, 33.61], [-6.04, -0.69, 31.32], [-4.86, -1.49, 28.87], [-10.6, -11.88, 38.12], [-12.07, -11.04, 35.96], [-10.59, -11.88, 33.61], [-12.13, -11.14, 31.26], [-10.88, -11.84, 28.84], [-12.07, -9.33, 38.12], [-4.69, -8.49, 35.96], [-12.07, -9.33, 33.61], [-4.77, -8.43, 31.27], [-11.98, -9.25, 29.23], [-7.64, -6.78, 38.12], [-9.12, -5.93, 35.96], [-7.64, -6.78, 33.61], [-9.19, -5.85, 31.2], [-7.63, -6.92, 29.19], [-9.12, -4.23, 38.12], [-1.74, -3.38, 35.96], [-9.11, -4.23, 33.61], [-1.66, -3.33, 31.36], [-9.25, -3.92, 29.0], [-1.74, -1.67, 38.12], [-3.21, -0.83, 35.96], [-1.73, -1.67, 33.61], [-3.28, -0.99, 31.31], [-1.9, -1.65, 29.11], [-7.64, -11.88, 38.12], [-9.12, -11.04, 35.96], [-7.64, -11.88, 33.61], [-9.31, -10.97, 31.22], [-7.62, -11.9, 29.33], [-9.12, -9.33, 38.12], [-10.6, -8.49, 35.96], [-9.11, -9.33, 33.61], [-10.42, -8.36, 31.24], [-9.09, -9.38, 28.95], [-4.69, -6.78, 38.12], [-6.17, -5.93, 35.96], [-4.68, -6.78, 33.61], [-6.0, -5.88, 31.21], [-4.67, -6.84, 28.94], [-6.17, -4.23, 38.12], [-7.64, -3.38, 35.96], [-6.16, -4.23, 33.61], [-7.61, -3.57, 31.34], [-6.36, -4.23, 28.85], [-7.64, -1.67, 38.12], [-9.12, -0.83, 35.96], [-7.64, -1.67, 33.61], [-0.43, -0.82, 31.4], [-7.62, -1.68, 29.51], [-4.69, -11.88, 38.12], [-6.17, -11.04, 35.96], [-4.68, -11.88, 33.61], [-6.08, -11.01, 31.36], [-4.77, -12.06, 29.11], [-6.17, -9.33, 38.12], [-7.64, -8.49, 35.96], [-6.16, -9.33, 33.61], [-7.61, -8.66, 31.29], [-6.08, -9.45, 29.03]], "relaxed_positions_A": [[-8.86, -6.84, 7.4], [-6.65, -1.92, 6.68], [-6.65, -3.15, 8.99], [-8.86, -4.63, 9.05], [-8.86, -6.38, 11.25], [-6.65, -1.73, 11.25], [-6.65, -3.19, 13.47], [-8.86, -4.65, 13.47], [-8.86, -6.38, 15.68], [-6.65, -1.73, 15.68], [-6.65, -3.19, 17.9], [-8.86, -4.65, 17.9], [-8.86, -6.38, 20.11], [-6.65, -1.73, 20.11], [-6.67, -3.13, 22.36], [-8.88, -4.56, 22.25], [-8.8, -6.5, 24.16], [-6.97, -1.54, 24.44], [-6.64, -2.5, 26.81], [-8.52, -5.4, 26.9], [-4.43, -6.84, 7.4], [-2.22, -1.92, 6.68], [-2.22, -3.15, 8.99], [-4.43, -4.63, 9.05], [-4.43, -6.38, 11.25], [-2.22, -1.73, 11.25], [-2.22, -3.19, 13.47], [-4.43, -4.65, 13.47], [-4.43, -6.38, 15.68], [-2.22, -1.73, 15.68], [-2.22, -3.19, 17.9], [-4.43, -4.65, 17.9], [-4.43, -6.38, 20.11], [-2.22, -1.73, 20.11], [-2.25, -3.15, 22.34], [-4.47, -4.6, 22.34], [-4.46, -6.51, 24.37], [-2.18, -1.7, 24.58], [-2.62, -2.87, 26.88], [-4.58, -4.91, 26.8], [-4.43, -0.46, 7.4], [-6.65, -8.3, 6.68], [-6.65, -9.53, 8.99], [-8.86, -11.01, 9.05], [-4.43, 0.0, 11.25], [-6.65, -8.11, 11.25], [-6.65, -9.57, 13.47], [-8.86, -11.03, 13.47], [-4.43, 0.0, 15.68], [-6.65, -8.11, 15.68], [-6.65, -9.57, 17.9], [-8.86, -11.03, 17.9], [-4.43, 0.0, 20.11], [-6.65, -8.11, 20.11], [-6.52, -9.82, 22.13], [-8.89, -11.04, 22.32], [-4.52, -0.22, 24.32], [-6.65, -8.23, 24.36], [-7.21, -8.15, 26.91], [-9.1, -11.59, 26.87], [-8.86, -0.46, 7.4], [-11.08, -8.3, 6.68], [-11.08, -9.53, 8.99], [-4.43, -11.01, 9.05], [0.0, 0.0, 11.25], [-11.08, -8.11, 11.25], [-11.08, -9.57, 13.47], [-4.43, -11.03, 13.47], [0.0, 0.0, 15.68], [-11.08, -8.11, 15.68], [-11.08, -9.57, 17.9], [-4.43, -11.03, 17.9], [0.0, 0.0, 20.11], [-11.08, -8.11, 20.11], [-11.25, -9.77, 22.18], [-4.45, -11.31, 22.53], [-4.71, -13.57, 26.67], [-11.04, -8.12, 24.35], [-11.05, -8.63, 26.89], [-4.45, -10.31, 26.97], [-10.74, -6.66, 38.06], [-3.35, -5.82, 35.9], [-10.73, -6.66, 33.55], [-3.31, -5.9, 31.14], [-10.65, -6.66, 28.86], [-3.35, -4.11, 38.06], [-4.83, -3.27, 35.9], [-3.35, -4.11, 33.55], [-4.95, -3.16, 31.15], [-3.34, -3.99, 29.14], [-4.83, -1.56, 38.06], [-6.31, -0.71, 35.9], [-4.83, -1.56, 33.55], [-6.27, -0.62, 31.2], [-4.88, -1.45, 28.89], [-10.74, -11.77, 38.06], [-12.21, -10.92, 35.9], [-10.73, -11.77, 33.55], [-12.23, -10.96, 31.25], [-10.95, -11.65, 28.84], [-12.22, -9.22, 38.06], [-4.83, -8.37, 35.9], [-12.21, -9.22, 33.55], [-4.87, -8.3, 31.28], [-12.14, -9.11, 29.22], [-7.78, -6.66, 38.06], [-9.26, -5.82, 35.9], [-7.78, -6.66, 33.55], [-9.29, -5.77, 31.17], [-7.73, -6.84, 29.12], [-9.26, -4.11, 38.06], [-1.88, -3.27, 35.9], [-9.26, -4.11, 33.55], [-1.84, -3.25, 31.32], [-9.38, -3.97, 28.99], [-1.88, -1.56, 38.06], [-3.35, -0.71, 35.9], [-1.87, -1.56, 33.55], [-3.4, -0.78, 31.25], [-1.89, -1.56, 29.11], [-7.78, -11.77, 38.06], [-9.26, -10.92, 35.9], [-7.78, -11.77, 33.55], [-9.36, -10.89, 31.14], [-7.66, -11.79, 29.12], [-9.26, -9.22, 38.06], [-10.74, -8.37, 35.9], [-9.26, -9.22, 33.55], [-10.61, -8.28, 31.25], [-9.2, -9.22, 28.94], [-4.83, -6.66, 38.06], [-6.31, -5.82, 35.9], [-4.83, -6.66, 33.55], [-6.2, -5.78, 31.2], [-4.82, -6.76, 28.91], [-6.31, -4.11, 38.06], [-7.78, -3.27, 35.9], [-6.3, -4.11, 33.55], [-7.77, -3.36, 31.25], [-6.43, -4.17, 28.9], [-7.78, -1.56, 38.06], [-9.26, -0.71, 35.9], [-7.78, -1.56, 33.55], [-0.43, -0.75, 31.31], [-7.77, -1.62, 29.16], [-4.83, -11.77, 38.06], [-6.31, -10.92, 35.9], [-4.83, -11.77, 33.55], [-6.25, -10.93, 31.32], [-4.83, -11.93, 29.1], [-6.31, -9.22, 38.06], [-7.78, -8.37, 35.9], [-6.3, -9.22, 33.55], [-7.77, -8.48, 31.29], [-6.21, -9.28, 29.1]], "largest_force_eV_per_A": 0.057}, "notes_on_the_results": {"warnings": ["The joined cell has rearranged, moving an atom of Cd in CdZnTe₂ by 2.3 Å, and another search could end elsewhere.", "The crystals have begun to react or mix, and the values include that. These atoms have lost at least half of their shortest bonds to their own crystal, and are bonded to the other: 1 Te of CdZnTe₂ (from Zn to Ti)."]}, "run_times": ["structure search with the learned potential PET-MAD and D3 (155 atoms): 309 s on 16 vCPUs (AMD EPYC).", "r²SCAN+rVV10 potentials and edges of a bulk crystal in our DFT code (4 atoms): 5 s on 16 vCPUs (AMD EPYC).", "HSE06 band edges of a bulk crystal in our DFT code (4 atoms): 8 s on 16 vCPUs (AMD EPYC).", "r²SCAN+rVV10 relaxation of a slab in our DFT code, 6 runs (75 to 155 atoms): 49 to 2,500 s each on 16 vCPUs (AMD EPYC).", "r²SCAN+rVV10 single point of a slab in our DFT code, 2 runs (155 atoms): 228 to 451 s each on 60 vCPUs (AMD EPYC, Intel Xeon).", "r²SCAN+rVV10 single point of a slab in our DFT code, 3 runs (75 to 80 atoms): 145 to 334 s each on 16 vCPUs (AMD EPYC, Intel Xeon)."]}